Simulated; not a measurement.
{"formula": "La2NiIr3", "space_group": "R-3m", "property": "orbital make-up of the electronic states", "method": {"name": "r²SCAN, with Löwdin's projections of the states", "program": "our DFT code", "known_error": "In our tests on 61 crystals, our DFT code and VASP agreed within 0.05 eV on a centre and 1 point on a share nine times in ten, but another choice of orbitals often changes a share by 10 to 60% of itself, and typically moves a centre by 0.1 eV, or by 0.3 for an early metal's d and 0.7 for a metal's p."}, "notes": ["Our DFT code projects the states on free atoms' orbitals, made orthogonal by Löwdin's method, and our own script averages over energy, so counts and shares are approximate.", "A shell's centre is the mean energy of the middle 80% of its filled states, over all its element's atoms, and its marks are the means around their 10% and 90% points. Its count includes its share of the bonds, so a formally empty shell has one too.", "Energies are from the Fermi level, and states are counted down to −12 eV, or −17 for La 5d. A shell may have gaps between its marks, so its centre is a mean and needn't be a level. Weight in a distant band can pull a mark far out, and the centre too.", "Densities of states are of both spins, and are converged to about 5%, except beside narrow peaks and in dips. Those at the Fermi level are averaged over about 0.1 eV, so beside a steep edge they take in its tail.", "The rest of the states lies in shells that aren't named, such as most elements' outer s, or in no orbital, as between the atoms. Most metals' empty p shells aren't projected on, so their neighbours' counts and shares take in part of that weight.", "The d shell of La is wide enough to take in part of the neighbours' states, so its weight in the filled states and at the Fermi level can be too high.", "The f shell of La is empty in the free atom, so its count is mixed in from other states, and its weight in the filled states and at the Fermi level depends much on the projection.", "These states are calculated without spin–orbit coupling, which would split Ir 5d."], "structure": {"cell": {"a": 5.482, "c": 12.662}, "sites": [["La", "6c", 0, 0, 0.3736], ["Ni", "3a", 0, 0, 0], ["Ir", "9d", 0.5, 0, 0.5]], "relaxed_in": "r²SCAN", "starting_structure": "a guess, made by putting other elements into another crystal's structure, and relaxing or resizing it with learned potentials"}, "values": {"filled_shells": {"La 5d": {"electrons_per_atom": 2.3, "centre_eV": -3.13, "lower_mark_eV": -5.5, "upper_mark_eV": -0.9}, "La 4f": {"electrons_per_atom": 0.3, "centre_eV": -2.11, "lower_mark_eV": -4.2, "upper_mark_eV": -0.6}, "Ni 3d": {"electrons_per_atom": 8.8, "centre_eV": -1.83, "lower_mark_eV": -3.5, "upper_mark_eV": -0.8}, "Ir 5d": {"electrons_per_atom": 8.0, "centre_eV": -2.76, "lower_mark_eV": -4.7, "upper_mark_eV": -0.8}}, "states_at_the_fermi_level_per_eV_per_atom": 0.57, "mean_states_per_eV_per_atom_in_ranges_from_the_fermi_level": {"−1.5 to 0 eV": 1.24, "−0.3 to 0 eV": 0.51, "0 to 0.3 eV": 0.66, "0 to 1.5 eV": 0.64}, "shares_at_the_fermi_level_percent": {"Ir 5d": 43, "La 5d": 21, "Ni 3d": 19, "La 4f": 3, "the rest": 13}, "states_at_the_fermi_level_per_eV_per_atom_of_its_element": {"La 5d": 0.37, "La 4f": 0.058, "Ni 3d": 0.66, "Ir 5d": 0.48}}, "ground_state": {"method": "r²SCAN", "program": "our DFT code", "energy_above_hull_meV_per_atom": 0, "magnetic_order": "none"}, "notes_on_the_results": {"notes": ["Within 1.5 eV of the Fermi level the density of states, per eV and atom and averaged over about 0.1 eV, is highest (2.75) at −1.15 eV. It stays above half of that from −2.23 to −0.93 eV, which reaches beyond those 1.5 eV. Within 1.5 eV of the Fermi level it is lowest (0.32) at +0.90 eV."]}, "run_times": {"this_property": ["Our DFT code, r²SCAN single point with density of states (6 atoms, 8×8×8 k-mesh, 15×15×15 k-mesh for the density of states): 19 s on 16 vCPUs (AMD EPYC)."]}}